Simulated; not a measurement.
{"formula": "Sr2AuO2Cl", "space_group": "R-3m", "property": "effective masses", "method": {"name": "r²SCAN without spin–orbit coupling or phonons, as the bare bands' conductivity masses, averaged over each edge's carriers at 300 K", "program": "The DFT code and BoltzTraP2 26.3.1", "known_error": "We have no test on bands as narrow as its holes', whose masses depend strongly on the functional, and whose real carriers often hop as small polarons, while in our tests the electrons' masses of 12 semiconductors were 8% off HSE06's."}, "notes": ["A carrier's mass is the harmonic mean over directions.", "The distance to the next band is the least at one k-point, among the states within 0.1 eV of the edge.", "Spin–orbit coupling on its heavy atoms can change the masses markedly.", "Values are capped at 50 mₑ. A heavier mass is only rough, and the interpolation's noise can make it far too light.", "Coordinates of k are in the reciprocal axes of the conventional cell.", "The remaining notes are on the crystal's structure and ground state.", "In our tests on compounds of Rh, Ir, Pd, Pt or Au with oxygen or a halogen, the gap in r²SCAN was typically 30 to 50% narrower than HSE06's, which may itself be too wide.", "With spin–orbit coupling a gap in r²SCAN is usually too narrow, so it needn't be nearer the real one than the gap without."], "values": {"electron_mass_mₑ": 0.71, "electron_masses_by_direction_mₑ": {"in the ab plane": 0.48, "along c": 19}, "electron_density_of_states_mass_mₑ": 2.5, "effective_density_of_conduction_states_at_300_K_per_cm3": 1e+20, "conduction_bottom_at": "zone-boundary point k = (0.5, 0, 0.5)", "distance_to_the_next_conduction_band_eV": 1.94, "hole_mass_mₑ": 10, "hole_masses_by_direction_mₑ": {"in the ab plane": 6.8, "along c": "over 50"}, "hole_density_of_states_mass_mₑ": 20, "effective_density_of_valence_states_at_300_K_per_cm3": 2.2e+21, "valence_top_at": "zone-boundary point k = (0.5, 0, 0.5)", "distance_to_the_next_valence_band_eV": 0.04}, "structure": {"cell": {"a": 4.043, "c": 28.173}, "sites": [["Sr", "6c", 0, 0, 0.2417], ["Au", "3a", 0, 0, 0], ["O", "6c", 0, 0, 0.0712], ["Cl", "3b", 0, 0, 0.5]], "relaxed_in": "r²SCAN", "starting_structure": "a guess, made by putting other elements into another crystal's structure, and relaxing or resizing it with learned potentials"}, "ground_state": {"method": "r²SCAN", "program": "dft", "energy_above_hull_meV_per_atom": 0, "magnetic_order": "none"}, "notes_on_the_results": {"notes": ["Holes, whose edge lies at the zone-boundary point k = (0.5, 0, 0.5): 6.78 mₑ in the ab plane and 890 along c, with a harmonic mean of 10.1. Their density-of-states mass, with all bands and valleys, is 19.5 mₑ. At the edge's own wavevector, the next band lies 0.23 eV lower. Among the states within 0.1 eV of the edge, that vertical distance falls to about 0.04 eV."]}, "run_times": {"this_property": ["r²SCAN single point with band energies, 5 runs (6 atoms, 100 k-points): from 9 s (bands at 1 k-point) to 21 s (bands at 119 k-points) on 4 vCPUs (Intel Xeon), summing to 74 s.", "r²SCAN single point with band energies, 2 runs (6 atoms, 100 k-points, bands at 320 k-points): 6 to 9 s each on 16 vCPUs.", "BoltzTraP2, band interpolation and Boltzmann transport (6 atoms, 3 bands, 523 irreducible k-points): 23 s on 4 vCPUs (Intel Xeon).", "Together these used 10 vCPU-minutes."]}}